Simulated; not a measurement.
{"series": "Adsorption of the compounds M(OMe)4 on hydroxylated α-Al₂O₃(0001), with 15.3 bridging OH per nm²", "what_changes": "the central atom M", "about": "These values are gathered from the members' own records, and the series may have further members that aren't given here. A pair of members is compared in the methods that have both. The methods disagree on it if two put it in opposite orders, each by more than any stated margin, and it's otherwise too close to tell if one is within that margin. Signs are counted likewise. A percentage is null where the mean size is within the margin. Agreement between methods doesn't show that they're right.", "quantities": [{"quantity": "adsorption energy, in eV", "methods_and_checks": ["Plane-wave PAW DFT, with one adsorbate in a periodic slab's cell. A learned potential proposed the poses, r²SCAN+rVV10 relaxed the best, and the other functionals took its lowest structure, which they relaxed again on metals and left as it was elsewhere, so another form may be lower in them. Each value is for the lowest structure found in which the adsorbate stays whole, counted from the clean slab and the free adsorbate, and is negative for binding. A member that reacted in every start, or in effect in its lowest structure, is missing. Reactions weren't searched for and no barrier was calculated, so a member with no remark on a lower product may be only metastable too. Members can also differ in their cell, as each one's coverage shows, and unlike surfaces in their slab's thickness and in how fully they're ended."], "members": [{"member": "Si(OMe)4", "note": "0.7 per nm²; hydrogen-bonded; its class is unchecked against measurements", "r²SCAN+rVV10": -0.86, "rev-vdW-DF2": -0.73, "RPBE-D3": -0.83, "HSE06-D3": -0.89, "ωB97M-V": -0.9}, {"member": "Ti(OMe)4", "note": "0.7 per nm²; Ti bonded to the surface's O at 2.24 Å, hydrogen-bonded; counted from the monomer, though its vapour can be largely dimers; its class is unchecked against measurements", "r²SCAN+rVV10": -1.41, "rev-vdW-DF2": -1.18, "RPBE-D3": -1.31, "HSE06-D3": -1.44, "ωB97M-V": -1.4}, {"member": "Ge(OMe)4", "note": "0.7 per nm²; hydrogen-bonded; its class is unchecked against measurements", "r²SCAN+rVV10": -1.01, "rev-vdW-DF2": -0.87, "RPBE-D3": -0.94, "HSE06-D3": -1.03, "ωB97M-V": -1.04}, {"member": "Zr(OMe)4", "note": "0.7 per nm²; Zr bonded to the surface's O at 2.42 Å, hydrogen-bonded; counted from the monomer, though its vapour can be largely dimers; its class is unchecked against measurements", "r²SCAN+rVV10": -1.95, "rev-vdW-DF2": -1.63, "RPBE-D3": -1.52, "HSE06-D3": -1.94, "ωB97M-V": -1.86}, {"member": "Sn(OMe)4", "note": "0.7 per nm²; Sn bonded to the surface's O at 2.08 Å, hydrogen-bonded; its class is unchecked against measurements", "r²SCAN+rVV10": -2.08, "rev-vdW-DF2": -1.83, "RPBE-D3": -1.72, "HSE06-D3": -2.08, "ωB97M-V": -2.02}, {"member": "Hf(OMe)4", "note": "0.7 per nm²; Hf bonded to the surface's O at 2.38 Å, hydrogen-bonded; counted from the monomer, though its vapour can be largely dimers; its class is unchecked against measurements", "r²SCAN+rVV10": -1.89, "rev-vdW-DF2": -1.57, "RPBE-D3": -1.47, "HSE06-D3": -1.86, "ωB97M-V": -1.83}], "agreement": {"margin": 0.05, "all methods": {"on_each_member's_sign": {"agree": 6, "disagree": 0}, "on_each_pair's_order": {"agree": 14, "disagree": 0, "too_close_to_tell": 1}}, "rev-vdW-DF2 against r²SCAN+rVV10": {"on_each_member's_sign": {"agree": 6, "disagree": 0}, "on_each_pair's_order": {"agree": 15, "disagree": 0}, "mean_difference": 0.232, "mean_absolute_difference_as_percent_of_the_mean_size": 15.1, "mean_absolute_difference_in_changes_between_members_as_percent_of_their_mean_size": 16.1}, "RPBE-D3 against r²SCAN+rVV10": {"on_each_member's_sign": {"agree": 6, "disagree": 0}, "on_each_pair's_order": {"agree": 14, "disagree": 0, "too_close_to_tell": 1}, "mean_difference": 0.235, "mean_absolute_difference_as_percent_of_the_mean_size": 15.3, "mean_absolute_difference_in_changes_between_members_as_percent_of_their_mean_size": 35.2}, "HSE06-D3 against r²SCAN+rVV10": {"on_each_member's_sign": {"agree": 6, "disagree": 0}, "on_each_pair's_order": {"agree": 15, "disagree": 0}, "mean_difference": -0.00667, "mean_absolute_difference_as_percent_of_the_mean_size": 1.3, "mean_absolute_difference_in_changes_between_members_as_percent_of_their_mean_size": 4.7}, "ωB97M-V against r²SCAN+rVV10": {"on_each_member's_sign": {"agree": 6, "disagree": 0}, "on_each_pair's_order": {"agree": 14, "disagree": 0, "too_close_to_tell": 1}, "mean_difference": 0.025, "mean_absolute_difference_as_percent_of_the_mean_size": 3.2, "mean_absolute_difference_in_changes_between_members_as_percent_of_their_mean_size": 10.3}}}]}